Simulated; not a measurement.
{"material": "Fm-3m ErAs(100) on I4/mmm Bi₂O₂Se(103)", "family": "metals on semiconductors and insulators", "design": {"substrate": "Bi2O2Se", "film": "ErAs", "fit": 1}, "method": "One abrupt interface between two stoichiometric slabs in vacuum, at 0 K, with the film strained to the substrate. Indices are on the axes of each space group's standard setting. Each crystal was relaxed beforehand in r²SCAN+rVV10 in VASP. The learned potential PET-MAD ranked its faces and endings, and with D3 chose the arrangement, and but for magnetic metals and some other magnets set the film's thinning and inner displacements and each slab's far face, which DFT holds as they are. r²SCAN+rVV10 in our DFT code (PAW, 480 eV, dipole correction) relaxed up to 6 Å on each side of the interface, and the same atoms of each slab alone, for up to three pairs of endings. The values are those of the pair with the highest work of separation less the cost of its two cuts, which is the potential's less what the bare slabs gain in DFT. Band edges are those of the unstrained bulk crystals in HSE06, plus any spin–orbit shift, lined up by the atoms' potentials in each slab's middle, and followed to the interface along any field there. The spin–orbit shifts of Bi₂O₂Se are HSE06's own, on that build. They're how far the whole zone's edges move, against the mean potential, when the coupling is turned on.", "check_against_measurements": {"summary": "The barriers were compared with published measurements on 249 pairs, whatever face was measured and with a pair's two barriers related by its measured gap, and were 0.45 eV off for electrons and 0.53 for holes (root mean square), with the largest misses on wide gaps. Their differences between two substrates under one metal beat predicting none, though for electrons only narrowly without the gaps of over 5 eV, but those between two metals on one substrate didn't: they were 0.44 eV off against 0.38, though 70% of those measured at 0.2 eV or more had the right sign. The works were compared with those of 62 pairs, mostly from liquid drops on ceramics or glass and then raised by 28% (the median by which the solid metals' calculated surface energies exceed their liquids' measured surface tensions), and were 0.76 J/m² too high on average, most of all on nitrides, SiC and diamond, and their differences were worse than predicting none (1.04 against 0.54 J/m²). The dipole is unchecked. Where two metals' barriers were calculated to differ by 0.65 eV or more, the measured difference was typically a third of that, so a ranking of metals is the calculation's, and may not hold in real contacts. The 25 electron barriers that were calculated at 0.6 eV or less, with 1.5 eV or more for holes, were 0.5 eV too low on average. About a fifth of the library was added after this comparison: most of its magnets, ordered alloys and semimetals, every crystal of over 24 atoms, and those with Pr, Nd or a noble gas. Eleven electron barriers with those metals, seven of them Cr's, were then 0.77 eV off, or 0.43 without Cr on BN, which was 2.2 eV too low. Three more were stopped unfinished.", "properties": {"electron barrier": {"bar": "missed, with an error in a change of substrate of 0.63 eV, against a bar of 0.40 and 1.31 for predicting no change", "least_change_taken_as_resolved": "0.65 eV"}, "hole barrier": {"bar": "missed, with an error in a change of substrate of 0.80 eV, against a bar of 0.40 and 1.71 for predicting no change", "least_change_taken_as_resolved": "0.8 eV"}}, "failed": {"a barrier's change between two metals on one substrate": "an error of 0.44 eV, against a bar of 0.40 and 0.38 for predicting no change", "work of separation": "an error in a change of 1.04 J/m², against a bar of 0.45 and 0.54 for predicting no change"}}, "known_limit": "Against measurements of liquid metals on crystals with a gap, this method's works of separation did worse than predicting no change. They are those of ideal, clean faces, and can be many times the measured ones, above all on diamond, SiC and nitrides. Where our DFT code holds a lanthanide's 4f shell in the core, it uses pslibrary's PAW files with an added f projector. That projector was set by agreement with VASP, so a repeat in VASP isn't wholly independent. Our DFT code often warns that a k-mesh, which is shifted off Γ, lacks the crystal's symmetry. For 107 bulk crystals with that warning, the HSE06 gaps were within 0.1 eV of VASP's. Its effect on the slabs is untested.", "warnings": ["The 4f electrons of Er are held in the core, as for a trivalent atom, by pslibrary's PAW files with an added f projector that was set by agreement with VASP.", "Nothing tests how far the two crystals would react in time, or whether this interface could be grown. Other faces, endings or oxygen contents can give very different values."], "caution": "Some of these results are doubtful; see the notes after them.", "substrate": {"formula": "Bi2O2Se", "space_group": "I4/mmm", "lattice_lengths_A": [3.884, 3.884, 12.224], "face": "(103)", "cells_in_the_ending": 1, "outer_planes_before_relaxing": "O, BiSe at 0.6 Å, Bi at 0.9 Å, O at 1.4 Å", "on_the_relaxed_bare_face": "each element's outermost atom lies at a depth of 0.0 Å for O, 0.6 Å for Bi and 0.8 Å for Se", "hse06_gap_eV": 0.86, "r2scan_rvv10_gap_without_spin_orbit_coupling_eV": 0.85, "spin_orbit_coupling_included": true, "bare_ionisation_energy_eV": 5.48, "bare_electron_affinity_eV": 4.63}, "film": {"formula": "ErAs", "space_group": "Fm-3m", "lattice_lengths_A": [5.739, 5.739, 5.739], "face": "(100)", "cells_in_the_ending": 1, "outer_planes_before_relaxing": "ErAs, ErAs at 2.9 Å", "on_the_relaxed_bare_face": "each element's outermost atom lies at a depth of 0.0 Å for As and 0.2 Å for Er", "note": "The lattice lengths are the unstrained crystal's, and the bare levels the strained film's.", "bare_work_function_eV": 4.02}, "fit": "4 cells of ErAs(100) on 2 of Bi₂O₂Se(103), with [011] along [010], in 65.6 Å² and 120 atoms; the film is strained by +4.0% and −4.3% in the plane and +0.4% along its normal", "values": {"electron_barrier_eV": null, "hole_barrier_eV": null, "work_of_separation_J_per_m2": 1.4, "shortest_distance_across_A": 2.18, "interface_dipole_eV": null}, "standard_errors": {"electron_barrier_eV": null, "hole_barrier_eV": null, "interface_dipole_eV": null}, "definitions": {"electron_barrier_eV": "The substrate's conduction edge less the Fermi level.", "hole_barrier_eV": "The Fermi level less the substrate's valence edge.", "work_of_separation_J_per_m2": "The energy to part the interface into two relaxed slabs, with the film still strained.", "shortest_distance_across_A": "The shortest distance between an atom of the substrate and one of the film.", "interface_dipole_eV": "How far joining raises the film's levels against the substrate's, from where a common vacuum level puts them.", "standard_errors": "Rough allowances for tied endings, a field in a slab, charge in r²SCAN's bands or a semimetal's gap on the k-mesh. They aren't statistical, and leave out the method's own error."}, "search": ["the learned potential PET-MAD, with D3's dispersion, relaxed 32 placings, and has a work of separation of 1.34 J/m² for this one", "Bi₂O₂Se ends, before relaxing and in one cell of its face, in O, BiSe at 0.6 Å, Bi at 0.9 Å, O at 1.4 Å", "ErAs ends, before relaxing and in one cell of its face, in ErAs, ErAs at 2.9 Å", "the potential has no spin, and was given Y in place of Er"], "other_endings": [], "bonding": "shortest distance across 2.18 Å (Er–O, the film's atom first); contacts within 1.17 times their covalent radii and 0.7 Å of both atoms' shortest: Er–O 3.0 per nm² at 2.18 Å, As–Bi 3.0 per nm² at 2.86 Å, Er–Se 3.0 per nm² at 2.89 Å", "structure": {"cell_A": [[3.884, 0.0, 0.0], [0.0, 16.889, 0.0], [0.0, 0.0, 50.4]], "symbols": "O Bi Se Bi O O Bi Se Bi O O Bi Se Bi O O Bi Se Bi O O Bi Se Bi O O Bi Se Bi O O Bi Se Bi O O Bi Se Bi O O Bi Se Bi O O Bi Se Bi O O Bi Se Bi O O Bi Se Bi O O Bi Se Bi O O Bi Se Bi O O Bi Se Bi O O Bi Se Bi O Er As Er As Er As Er As Er As Er As Er As Er As Er As Er As Er As Er As Er As Er As Er As Er As Er As Er As Er As Er As", "substrate_atoms": 80, "positions_from_the_learned_potential_A": [[1.91, 6.69, 7.65], [1.92, 4.45, 8.18], [3.87, 1.99, 8.44], [3.8, 7.52, 8.48], [3.86, 5.38, 8.99], [1.93, 4.14, 10.37], [1.94, 1.85, 10.77], [1.97, 7.63, 11.0], [3.87, 4.98, 11.32], [3.88, 2.8, 11.79], [1.94, 1.41, 13.16], [3.88, 7.6, 13.69], [1.94, 4.96, 13.86], [3.88, 2.32, 14.03], [3.88, 0.07, 14.56], [3.88, 7.17, 15.97], [3.88, 4.92, 16.5], [1.94, 2.28, 16.67], [1.94, 8.08, 16.84], [1.94, 5.83, 17.37], [3.88, 4.49, 18.78], [3.88, 2.24, 19.31], [3.88, 8.04, 19.48], [1.94, 5.4, 19.65], [1.94, 3.15, 20.19], [3.88, 1.81, 21.59], [1.94, 8.0, 22.13], [3.88, 5.36, 22.29], [1.94, 2.72, 22.46], [1.94, 0.47, 23.0], [2.01, 7.59, 24.4], [2.14, 5.31, 24.95], [3.88, 2.59, 25.2], [1.85, 0.11, 25.21], [0.15, 6.23, 25.76], [2.2, 4.94, 27.2], [2.6, 2.41, 28.18], [0.51, 0.19, 28.14], [0.25, 5.75, 27.98], [0.49, 3.72, 28.92], [3.86, 15.13, 7.65], [3.86, 12.89, 8.18], [1.93, 10.44, 8.44], [1.86, 15.97, 8.48], [1.92, 13.82, 8.99], [3.88, 12.58, 10.37], [3.88, 10.29, 10.77], [0.03, 16.08, 11.0], [1.93, 13.43, 11.32], [1.93, 11.24, 11.79], [3.88, 9.85, 13.16], [1.94, 16.04, 13.69], [3.88, 13.4, 13.86], [1.94, 10.76, 14.03], [1.94, 8.51, 14.56], [1.94, 15.61, 15.97], [1.94, 13.36, 16.5], [3.88, 10.72, 16.67], [3.88, 16.53, 16.84], [3.88, 14.27, 17.37], [1.94, 12.93, 18.78], [1.94, 10.68, 19.31], [1.94, 16.49, 19.48], [3.88, 13.85, 19.65], [3.88, 11.59, 20.19], [1.94, 10.25, 21.59], [3.88, 16.44, 22.13], [1.94, 13.81, 22.29], [3.88, 11.17, 22.46], [3.88, 8.91, 23.0], [3.82, 16.03, 24.4], [3.69, 13.75, 24.95], [1.95, 11.04, 25.2], [0.1, 8.55, 25.21], [1.79, 14.67, 25.76], [3.63, 13.39, 27.2], [3.23, 10.86, 28.17], [1.44, 8.64, 28.14], [1.69, 14.19, 27.98], [1.46, 12.16, 28.92], [0.98, 12.46, 42.6], [2.92, 10.35, 42.75], [2.92, 10.35, 39.8], [0.98, 12.46, 39.77], [0.98, 12.46, 36.88], [2.92, 10.35, 36.88], [2.95, 10.35, 33.97], [1.01, 12.46, 34.0], [1.07, 12.44, 31.08], [3.02, 10.33, 31.08], [0.98, 8.24, 42.6], [2.92, 6.13, 42.75], [2.92, 6.12, 39.8], [0.98, 8.24, 39.77], [0.98, 8.23, 36.88], [2.92, 6.12, 36.88], [2.91, 6.13, 33.95], [1.0, 8.24, 33.96], [1.02, 8.22, 31.0], [2.87, 6.12, 31.04], [0.98, 4.02, 42.6], [2.92, 1.9, 42.75], [2.92, 1.9, 39.8], [0.98, 4.01, 39.77], [0.98, 4.01, 36.88], [2.92, 1.9, 36.88], [2.89, 1.9, 33.97], [0.95, 4.01, 34.0], [0.88, 4.0, 31.08], [2.81, 1.88, 31.08], [0.98, 16.68, 42.6], [2.92, 14.57, 42.75], [2.92, 14.57, 39.8], [0.98, 16.68, 39.77], [0.98, 16.68, 36.88], [2.92, 14.57, 36.88], [2.93, 14.57, 33.95], [0.96, 16.68, 33.95], [0.93, 16.66, 31.0], [2.96, 14.56, 31.04]], "relaxed_positions_A": [[1.91, 6.69, 7.65], [1.92, 4.45, 8.18], [3.87, 1.99, 8.44], [3.8, 7.52, 8.48], [3.86, 5.38, 8.99], [1.93, 4.14, 10.37], [1.94, 1.85, 10.77], [1.97, 7.63, 11.0], [3.87, 4.98, 11.32], [3.88, 2.8, 11.79], [1.94, 1.41, 13.16], [3.88, 7.6, 13.69], [1.94, 4.96, 13.86], [3.88, 2.32, 14.03], [3.88, 0.07, 14.56], [3.88, 7.17, 15.97], [3.88, 4.92, 16.5], [1.94, 2.28, 16.67], [1.94, 8.08, 16.84], [1.94, 5.83, 17.37], [3.88, 4.49, 18.78], [3.88, 2.24, 19.31], [3.88, 8.04, 19.48], [1.94, 5.4, 19.65], [1.94, 3.15, 20.19], [3.88, 1.81, 21.59], [1.94, 8.0, 22.13], [3.88, 5.36, 22.29], [1.94, 2.72, 22.46], [1.94, 0.47, 23.0], [2.0, 7.58, 24.4], [2.13, 5.35, 24.97], [3.87, 2.53, 25.15], [1.83, 0.16, 25.22], [0.15, 6.21, 25.78], [2.2, 4.96, 27.23], [2.55, 2.44, 28.29], [0.53, 0.21, 28.18], [0.25, 5.76, 28.02], [0.52, 3.72, 28.96], [3.86, 15.13, 7.65], [3.86, 12.89, 8.18], [1.93, 10.44, 8.44], [1.86, 15.97, 8.48], [1.92, 13.82, 8.99], [3.88, 12.58, 10.37], [3.88, 10.29, 10.77], [0.03, 16.08, 11.0], [1.93, 13.43, 11.32], [1.93, 11.24, 11.79], [3.88, 9.85, 13.16], [1.94, 16.04, 13.69], [3.88, 13.4, 13.86], [1.94, 10.76, 14.03], [1.94, 8.51, 14.56], [1.94, 15.61, 15.97], [1.94, 13.36, 16.5], [3.88, 10.72, 16.67], [3.88, 16.53, 16.84], [3.88, 14.27, 17.37], [1.94, 12.93, 18.78], [1.94, 10.68, 19.31], [1.94, 16.49, 19.48], [3.88, 13.85, 19.65], [3.88, 11.59, 20.19], [1.94, 10.25, 21.59], [3.88, 16.44, 22.13], [1.94, 13.81, 22.29], [3.88, 11.17, 22.46], [3.88, 8.91, 23.0], [3.82, 16.02, 24.4], [3.7, 13.79, 24.97], [1.95, 10.98, 25.15], [0.11, 8.6, 25.22], [1.79, 14.66, 25.78], [3.63, 13.4, 27.23], [3.28, 10.88, 28.29], [1.42, 8.65, 28.18], [1.69, 14.21, 28.02], [1.42, 12.16, 28.96], [0.97, 12.47, 42.52], [2.92, 10.36, 42.68], [2.92, 10.36, 39.73], [0.97, 12.47, 39.69], [0.97, 12.47, 36.8], [2.92, 10.36, 36.8], [2.95, 10.36, 33.96], [1.0, 12.47, 33.97], [1.08, 12.47, 31.09], [3.04, 10.34, 31.09], [0.97, 8.25, 42.52], [2.92, 6.14, 42.68], [2.92, 6.14, 39.73], [0.97, 8.25, 39.69], [0.97, 8.25, 36.8], [2.92, 6.14, 36.8], [2.91, 6.14, 33.93], [0.99, 8.25, 33.92], [1.03, 8.23, 31.02], [2.87, 6.13, 31.01], [0.97, 4.03, 42.52], [2.92, 1.92, 42.68], [2.92, 1.92, 39.73], [0.97, 4.03, 39.69], [0.97, 4.03, 36.8], [2.92, 1.92, 36.8], [2.89, 1.92, 33.96], [0.95, 4.02, 33.97], [0.87, 4.02, 31.09], [2.8, 1.9, 31.09], [0.97, 16.7, 42.52], [2.92, 14.59, 42.68], [2.92, 14.58, 39.73], [0.97, 16.7, 39.69], [0.97, 16.69, 36.8], [2.92, 14.58, 36.8], [2.92, 14.58, 33.93], [0.96, 16.7, 33.92], [0.92, 16.68, 31.02], [2.96, 14.57, 31.01]], "largest_force_eV_per_A": 0.033}, "notes_on_the_results": {"warnings": ["The Fermi level has reached r²SCAN's own conduction band, whose carriers hold it back, so the barriers are less sure. The edges are read just behind the relaxed atoms.", "ErAs has few states at its Fermi level, which its faces, strain or doping can therefore move, and it's calculated without spin–orbit coupling.", "The comparison with measurements had no search of the whole zone, and took every spin–orbit shift from r²SCAN, so it doesn't test how the edges of Bi₂O₂Se are found here."], "why_null": "Values of electron_barrier_eV, hole_barrier_eV and interface_dipole_eV that aren't known to be sound are left out."}, "run_times": ["structure search with the learned potential PET-MAD and D3 (120 atoms): 273 s on 16 vCPUs (AMD EPYC).", "r²SCAN+rVV10 potentials and edges of a bulk crystal in our DFT code (5 atoms): 5 s on 16 vCPUs (AMD EPYC).", "HSE06 band edges of a bulk crystal in our DFT code (5 atoms): 6 s on 16 vCPUs (AMD EPYC).", "r²SCAN+rVV10 relaxation of a slab in our DFT code, 3 runs (40 to 120 atoms): 45 to 474 s each on 16 vCPUs (AMD EPYC).", "r²SCAN+rVV10 single point of a slab in our DFT code, 2 runs (80 to 120 atoms): 265 to 587 s each on 60 vCPUs (Intel Xeon).", "r²SCAN+rVV10 single point of a slab in our DFT code (40 atoms): 107 s on 16 vCPUs (Intel Xeon).", "HSE06 band edges of Bi₂O₂Se, at listed points and over the zone, in our DFT code (5 atoms): 14 s on 16 vCPUs (AMD EPYC).", "HSE06 band edges of Bi₂O₂Se over the zone, without and with spin–orbit coupling, each started from r²SCAN, in our DFT code (5 atoms): 34 s on 16 vCPUs (Intel Xeon)."]}